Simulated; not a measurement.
{"material": "P6₃mc MgTe(10-10) on Pnma SnS(100)", "family": "junctions of semiconductors and insulators", "design": {"substrate": "SnS", "film": "MgTe", "fit": 1}, "method": "One abrupt interface between two stoichiometric slabs in vacuum, at 0 K, with the film strained to the substrate. Indices are on the axes of each space group's standard setting. Each crystal was relaxed beforehand in r²SCAN+rVV10 in VASP. The learned potential PET-MAD ranked its faces and endings, and with D3 chose the arrangement, and but for magnetic metals and some other magnets set the film's thinning and inner displacements and each slab's far face, which DFT holds as they are. r²SCAN+rVV10 in our DFT code (PAW, 480 eV, dipole correction) relaxed up to 6 Å on each side of the interface, and the same atoms of each slab alone, for up to three pairs of endings. The values are those of the pair with the highest work of separation less the cost of its two cuts, which is the potential's less what the bare slabs gain in DFT. Band edges are those of the unstrained bulk crystals in HSE06, plus any spin–orbit shift from r²SCAN in VASP, lined up by the atoms' potentials in each slab's middle, and followed to the interface along any field there.", "check_against_measurements": {"summary": "The valence offsets were compared with published measurements on 103 pairs, whatever face was measured, and the conduction offsets on 40, many of them derived from measured gaps. They were 0.91 and 0.93 eV off (root mean square). Half of the valence offsets were within 0.38 eV, but 19 missed by over 1 eV, and the worst by 3.9 eV. Sorted afterwards, those with a face that is said to be made neutral by a partly filled plane, or with a warning of a field, did no better than predicting no change, and those with a gap of over 6 eV were about 1.2 eV off. The work and the dipole are unchecked. About a fifth of the library was added after this comparison: most of its magnets, ordered alloys and semimetals, every crystal of over 24 atoms, and those with Pr, Nd or a noble gas.", "properties": {"valence offset": {"bar": "missed, with a mean error in a change of 0.92 eV, against a bar of 0.35 and 1.76 for predicting no change", "least_change_taken_as_resolved": "0.95 eV"}, "conduction offset": {"bar": "missed, with a mean error in a change of 0.70 eV, against a bar of 0.35 and 1.42 for predicting no change", "least_change_taken_as_resolved": "0.95 eV"}}}, "warnings": ["Nothing tests how far the two crystals would react in time, or whether this interface could be grown. Other faces, endings or oxygen contents can give very different values."], "substrate": {"formula": "SnS", "space_group": "Pnma", "lattice_lengths_A": [11.164, 3.962, 4.426], "face": "(100)", "cells_in_the_ending": 1, "outer_planes_before_relaxing": "Sn, S at 0.3 Å, S at 2.6 Å, Sn at 2.9 Å", "on_the_relaxed_bare_face": "each element's outermost atom lies at a depth of 0.0 Å for Sn and 0.4 Å for S", "hse06_gap_eV": 1.23, "r2scan_rvv10_gap_without_spin_orbit_coupling_eV": 1.05, "spin_orbit_coupling_included": true, "bare_ionisation_energy_eV": 4.74, "bare_electron_affinity_eV": 3.51}, "film": {"formula": "MgTe", "space_group": "P6_3mc", "lattice_lengths_A": [4.554, 4.554, 7.436], "face": "(10-10)", "cells_in_the_ending": 1, "outer_planes_before_relaxing": "MgTe, MgTe at 1.3 Å", "on_the_relaxed_bare_face": "each element's outermost atom lies at a depth of 0.0 Å for Te and 0.9 Å for Mg", "note": "The lattice lengths are the unstrained crystal's, and the bare levels the strained film's.", "hse06_gap_eV": 3.11, "r2scan_rvv10_gap_without_spin_orbit_coupling_eV": 3.15, "spin_orbit_coupling_included": true, "bare_ionisation_energy_eV": 6.31, "bare_electron_affinity_eV": 3.2}, "fit": "2 cells of MgTe(10-10) on 4 of SnS(100), with [1-213] along [001], in 70.1 Å² and 104 atoms; the film is strained by +4.4% and −0.8% in the plane and −1.4% along its normal", "values": {"valence_offset_eV": -0.41, "conduction_offset_eV": 1.47, "work_of_separation_J_per_m2": 0.3, "shortest_distance_across_A": 2.55, "interface_dipole_eV": 1.16, "alignment": "straddling (type I), with the lower conduction edge in SnS and the higher valence edge in SnS"}, "standard_errors": {}, "definitions": {"valence_offset_eV": "The film's valence edge less the substrate's.", "conduction_offset_eV": "The film's conduction edge less the substrate's.", "work_of_separation_J_per_m2": "The energy to part the interface into two relaxed slabs, with the film still strained.", "shortest_distance_across_A": "The shortest distance between an atom of the substrate and one of the film.", "interface_dipole_eV": "How far joining raises the film's levels against the substrate's, from where a common vacuum level puts them."}, "search": ["the learned potential PET-MAD, with D3's dispersion, relaxed 32 placings, and has a work of separation of 0.32 J/m² for this one", "SnS ends, before relaxing and in one cell of its face, in Sn, S at 0.3 Å, S at 2.6 Å, Sn at 2.9 Å", "MgTe ends, before relaxing and in one cell of its face, in MgTe, MgTe at 1.3 Å"], "other_endings": [], "bonding": "shortest distance across 2.55 Å (Mg–S, the film's atom first); contacts within 1.17 times their covalent radii and 0.7 Å of both atoms' shortest: Mg–S 2.9 per nm² at 2.55–2.76 Å, Te–Sn 2.9 per nm² at 3.02–3.15 Å, Mg–Sn 1.4 per nm² at 3.12 Å", "structure": {"cell_A": [[0.0, 8.852, 0.0], [-7.924, -4.426, 0.0], [0.0, 0.0, 53.76]], "symbols": "Sn S S Sn Sn S S Sn Sn S S Sn Sn S S Sn Sn S S Sn Sn S S Sn Sn S S Sn Sn S S Sn Sn S S Sn Sn S S Sn Sn S S Sn Sn S S Sn Sn S S Sn Sn S S Sn Sn S S Sn Sn S S Sn Mg Te Mg Te Mg Te Mg Te Mg Te Mg Te Mg Te Mg Te Mg Te Mg Te Mg Te Mg Te Mg Te Mg Te Mg Te Mg Te Mg Te Mg Te Mg Te Mg Te", "substrate_atoms": 64, "positions_from_the_learned_potential_A": [[-1.0, 3.97, 7.19], [-2.98, 2.23, 7.55], [-1.0, 4.43, 9.75], [-2.98, 1.74, 10.1], [-0.99, 2.77, 12.8], [-2.97, 0.07, 13.15], [-0.99, 2.28, 15.39], [-2.97, 0.56, 15.74], [-0.99, 3.87, 18.38], [-2.97, 2.14, 18.73], [-0.99, 4.36, 20.97], [-2.97, 1.66, 21.32], [-0.98, 2.84, 23.95], [-2.95, 0.13, 24.42], [-1.0, 2.45, 26.55], [-2.95, 0.77, 26.97], [-1.0, -0.46, 7.19], [-2.98, 6.66, 7.55], [-1.0, 0.01, 9.75], [-2.98, 6.16, 10.1], [-0.99, 7.2, 12.8], [-2.97, 4.5, 13.15], [-0.99, 6.71, 15.39], [-2.97, 4.98, 15.74], [-0.99, 8.3, 18.38], [-2.97, 6.57, 18.73], [-0.99, -0.07, 20.97], [-2.97, 6.08, 21.32], [-0.96, 7.41, 23.73], [-2.97, 4.57, 24.09], [-0.98, 6.58, 27.11], [-2.98, 4.7, 26.81], [-4.96, -0.46, 7.19], [-6.94, -2.19, 7.55], [-4.96, 0.01, 9.75], [-6.94, -2.69, 10.1], [-4.95, -1.66, 12.8], [-6.93, 4.5, 13.15], [-4.95, -2.14, 15.39], [-6.93, -3.87, 15.74], [-4.95, -0.56, 18.38], [-6.93, -2.28, 18.73], [-4.95, -0.07, 20.97], [-6.93, -2.77, 21.32], [-4.95, -1.62, 24.22], [-6.92, 4.57, 24.14], [-4.95, -2.16, 26.83], [-7.0, -3.9, 27.01], [-4.96, 3.97, 7.19], [-6.94, 2.23, 7.55], [-4.96, 4.43, 9.75], [-6.94, 1.74, 10.1], [-4.95, 2.77, 12.8], [-6.93, 0.07, 13.15], [-4.95, 2.28, 15.39], [-6.93, 0.56, 15.74], [-4.95, 3.87, 18.38], [-6.93, 2.14, 18.73], [-4.95, 4.36, 20.97], [-6.93, 1.66, 21.32], [-4.95, 2.85, 23.88], [-6.96, 0.16, 24.41], [-4.97, 2.45, 26.52], [-6.87, 0.62, 26.94], [-5.73, 3.21, 45.72], [-3.09, -1.17, 46.57], [-5.46, -0.76, 45.19], [-6.99, -3.26, 45.09], [-7.47, -4.1, 42.44], [-4.98, 0.12, 42.52], [-7.45, 0.36, 41.22], [-1.0, 2.36, 41.21], [-5.47, 3.68, 38.61], [-2.98, -0.96, 38.62], [-5.46, -0.75, 37.33], [-6.94, -3.18, 37.32], [-7.45, -4.06, 34.72], [-4.96, 0.14, 34.73], [-7.41, 0.4, 33.37], [-0.98, 2.41, 33.55], [-5.37, 3.7, 30.95], [-3.02, -0.85, 30.74], [-5.45, -0.94, 29.22], [-6.96, -3.12, 29.95], [-1.76, 0.99, 45.72], [-7.05, 1.04, 46.57], [-1.5, 5.88, 45.19], [-3.02, 3.38, 45.09], [-3.5, 2.54, 42.44], [-1.01, 6.76, 42.52], [-3.48, -1.85, 41.22], [-4.96, 4.57, 41.21], [-1.51, 1.47, 38.61], [-6.94, 1.25, 38.62], [-1.5, 5.89, 37.33], [-2.98, 3.46, 37.32], [-3.49, 2.58, 34.72], [-1.0, 6.78, 34.73], [-3.47, -1.82, 33.37], [-4.94, 4.62, 33.54], [-1.59, 1.58, 30.97], [-6.73, 1.23, 30.75], [-1.31, 6.11, 29.6], [-2.85, 3.73, 29.84]], "relaxed_positions_A": [[-1.0, 3.97, 7.19], [-2.98, 2.23, 7.55], [-1.0, 4.43, 9.75], [-2.98, 1.74, 10.1], [-0.99, 2.77, 12.8], [-2.97, 0.07, 13.15], [-0.99, 2.28, 15.39], [-2.97, 0.56, 15.74], [-0.99, 3.87, 18.38], [-2.97, 2.14, 18.73], [-0.99, 4.36, 20.97], [-2.97, 1.66, 21.32], [-0.99, 2.85, 23.95], [-2.95, 0.12, 24.45], [-1.01, 2.47, 26.54], [-2.97, 0.81, 27.0], [-1.0, -0.46, 7.19], [-2.98, 6.66, 7.55], [-1.0, 0.01, 9.75], [-2.98, 6.16, 10.1], [-0.99, 7.2, 12.8], [-2.97, 4.5, 13.15], [-0.99, 6.71, 15.39], [-2.97, 4.98, 15.74], [-0.99, 8.3, 18.38], [-2.97, 6.57, 18.73], [-0.99, -0.07, 20.97], [-2.97, 6.08, 21.32], [-0.96, 7.42, 23.74], [-2.98, 4.57, 24.08], [-0.98, 6.56, 27.11], [-2.99, 4.7, 26.82], [-4.96, -0.46, 7.19], [-6.94, -2.19, 7.55], [-4.96, 0.01, 9.75], [-6.94, -2.69, 10.1], [-4.95, -1.66, 12.8], [-6.93, 4.5, 13.15], [-4.95, -2.14, 15.39], [-6.93, -3.87, 15.74], [-4.95, -0.56, 18.38], [-6.93, -2.28, 18.73], [-4.95, -0.07, 20.97], [-6.93, -2.77, 21.32], [-4.95, -1.62, 24.22], [-6.93, 4.59, 24.12], [-4.97, -2.16, 26.82], [-7.02, -3.88, 27.01], [-4.96, 3.97, 7.19], [-6.94, 2.23, 7.55], [-4.96, 4.43, 9.75], [-6.94, 1.74, 10.1], [-4.95, 2.77, 12.8], [-6.93, 0.07, 13.15], [-4.95, 2.28, 15.39], [-6.93, 0.56, 15.74], [-4.95, 3.87, 18.38], [-6.93, 2.14, 18.73], [-4.95, 4.36, 20.97], [-6.93, 1.66, 21.32], [-4.96, 2.87, 23.87], [-6.96, 0.16, 24.42], [-4.97, 2.46, 26.5], [-6.86, 0.63, 26.95], [-5.72, 3.21, 45.73], [-3.08, -1.16, 46.58], [-5.45, -0.75, 45.21], [-6.98, -3.26, 45.1], [-7.46, -4.09, 42.45], [-4.97, 0.13, 42.54], [-7.44, 0.37, 41.23], [-0.99, 2.36, 41.22], [-5.46, 3.69, 38.62], [-2.97, -0.96, 38.63], [-5.46, -0.74, 37.34], [-6.94, -3.17, 37.33], [-7.44, -4.06, 34.73], [-4.95, 0.15, 34.74], [-7.4, 0.4, 33.39], [-0.97, 2.41, 33.54], [-5.36, 3.71, 30.95], [-3.01, -0.86, 30.74], [-5.44, -0.93, 29.25], [-6.97, -3.13, 29.93], [-1.76, 1.0, 45.73], [-7.04, 1.05, 46.58], [-1.49, 5.89, 45.21], [-3.02, 3.38, 45.1], [-3.5, 2.55, 42.45], [-1.0, 6.76, 42.54], [-3.48, -1.85, 41.23], [-4.95, 4.58, 41.22], [-1.5, 1.48, 38.62], [-6.93, 1.26, 38.63], [-1.49, 5.9, 37.34], [-2.97, 3.47, 37.33], [-3.48, 2.58, 34.73], [-0.99, 6.79, 34.74], [-3.46, -1.81, 33.4], [-4.93, 4.62, 33.54], [-1.59, 1.57, 30.98], [-6.72, 1.24, 30.75], [-1.3, 6.12, 29.6], [-2.84, 3.72, 29.81]], "largest_force_eV_per_A": 0.033}, "run_times": ["structure search with the learned potential PET-MAD and D3 (104 atoms): 204 s on 16 vCPUs (AMD EPYC).", "r²SCAN+rVV10 potentials and edges of a bulk crystal in our DFT code, 2 runs (4 to 8 atoms): 8 to 13 s each on 16 vCPUs (AMD EPYC, Intel Xeon).", "HSE06 band edges of a bulk crystal in our DFT code, 2 runs (4 to 8 atoms): 11 to 20 s each on 16 vCPUs (AMD EPYC, Intel Xeon).", "r²SCAN+rVV10 relaxation of a slab in our DFT code, 3 runs (40 to 104 atoms): 18 to 187 s each on 16 vCPUs (AMD EPYC, Intel Xeon).", "r²SCAN+rVV10 single point of a slab in our DFT code, 3 runs (40 to 104 atoms): 45 to 223 s each on 16 vCPUs (AMD EPYC)."]}